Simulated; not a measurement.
{"subject": "Diffusion of P in place of Ni, with one Ni vacancy, along the Σ5 (310)[001] symmetric tilt boundary of NiAl (CsCl type)", "series": ["Vacancies, alone or with a guest, diffusing along the Σ5 (310)[001] symmetric tilt boundary of NiAl (CsCl type), in which the moving element changes", "Diffusion of P in place of Ni, with one Ni vacancy, along grain boundaries of NiAl (CsCl type), in which the boundary changes"], "method": "Plane-wave PAW r²SCAN, at a cutoff of 480 eV, with no spin–orbit coupling, zero-point energy, tunnelling or entropy. The periodic cell has 168 sites and one defect, 8.6 Å from its images. Its size is fixed, as are the atoms at its second boundary, 13.1 Å away. The perfect crystal's cell has 128 sites, and meshes that are about as dense. A learned potential proposed the defect's forms and the hops between them, some of several atoms at once, within about 4.5 Å of the boundary. An optimiser of ours then relaxed on r²SCAN's forces the forms that might be lowest, and the forms and saddles of the lowest routes, aiming at 0.03 eV/Å, on 5 k-points and with a Gaussian smearing of 0.25 eV. Those runs had no spin. It passed by those of the host's hops that the potential, corrected by the case's DFT results, put about 0.3 eV or more under their route's top. For some lesser hop it found only a path that stays under the route's top, and no saddle. Hops in which atoms pass from site to site in a ring round the cell, or that take an antisite about half its width from the rest of the defect, were left out. Each relaxed hop was traced from end to end, in steps that move no atom by more than about 1 Å, so a short one may have no points but its ends and its top. No frequencies were calculated. Each energy is a single point on 28 k-points, with a search for lower electronic states, extrapolated from a smearing of 0.15 eV. There the program solves a few k-points and interpolates to the rest, and the search's trials take a coarser mesh. The other methods are such single points on r²SCAN's deciding structures, on 28 k-points, scaled to their own volume of NiAl: PBEsol (360 eV, lengths × 0.9993) and RPBE (360 eV, lengths × 1.0186). Lengths, charges and moments are r²SCAN's. A route is a chain of hops that carries P on without end, at least partly along the named direction, and its migration barrier is its highest point over that defect's lowest form. A guest and its vacancy or extra atom travel together, within about half the cell's width, so routes on which they part are left out. Of the host's atoms only Ni was sent from site to site, so forms and routes with antisites weren't sought, though any that turned up count. They could raise or lower the barrier. Each migration barrier counts from the lowest state in its own cell, so where the boundary binds the mover it can have a higher one than the crystal and still carry more.", "known_errors": "In random cases without a gap, a second search, twice as hard and on another potential, changed the easiest direction's value by 0.03 eV on average (2% of the mean value), and by over 0.1 eV in 4 of 32, and the other direction's by 0.02 eV on average (1% of the mean value), and by over 0.1 eV in 3 of 32. In tests, mostly of metals' grain boundaries, a new search in a cell of about twice the area changed the easiest direction's value by 0.15 eV on average (8% of the mean value), and by over 0.1 eV in 7 of 12, and the other direction's by 0.13 eV on average (6% of the mean value), and by over 0.1 eV in 3 of 11. One ordered boundary or interface at 0 K isn't a real one, which is more disordered and has many routes. ", "lab_check": "Too few measurements could be compared to pass or fail our migration barriers in conducting compounds. The mean error of r²SCAN was 1.56 eV for 3 loosely measured activation energies of guests in films of TiN (205% of their size, with all of ours too high). Such measurements disagree widely, and a film may have open gaps between its grains.", "clean_boundary": {"method": "r²SCAN", "crystal": "CsCl type", "sigma": 5, "disorientation_deg": 36.87, "energy_J_m2": 1.22, "excess_volume_A": 0.39, "work_of_separation_J_m2": 3.52, "roomiest_hole_radius_A": 2.18, "roomiest_hole_radius_in_the_bulk_A": 1.6, "repeat_in_coincidence_cells": 1, "found_by": "A search of 664 trials on interatomic potentials, ranked by the learned PET-MAD, varied the grains' slide, the boundary's number of atoms and its repeat, at the crystal's composition. r²SCAN relaxed the lowest candidates, and this is the lowest of those that ended soundly, or the simplest that ties with it."}, "doubts": ["At the boundary a lone Ni vacancy's lowest route passes through antisites in r²SCAN. Those weren't sought systematically beside the guest, so the guest's barrier may be too high, and its values don't compare with that vacancy's.", "Some of these results are doubtful; see the notes after them."], "in_the_perfect_crystal": [{"defect": "P in place of Ni, with one Ni vacancy", "searched": {"PET-MAD": {"starts": 20, "forms": 11, "paths": 55}, "r²SCAN": {"forms": 5, "paths": 3}}, "forms": [{"form": "A", "P": {"neighbours_A": {"Al": [2.49, 2.49, 2.5, 2.5, 2.59, 2.59, 2.6, 2.6], "Ni": [2.86, 2.87, 2.88, 2.89, 3.11]}, "next_atom_beyond_those_A": 3.97, "Voronoi_volume_A3": 12.9, "from_the_nearest_Ni_site_A": 0.13, "Bader_charge_e": -2.21}, "emptiest_Ni_site_before_it_was_emptied": {"neighbours_A": {"Al": [2.48, 2.48, 2.48, 2.48, 2.48, 2.48, 2.48, 2.48], "Ni": [2.86, 2.86, 2.86, 2.86, 2.86, 2.86]}, "next_atom_beyond_those_A": 4.05, "Voronoi_volume_A3": 11.7}, "nearest_atom_to_that_site_now_A": 2.43, "P_to_that_A": 2.73, "over_the_lowest_form_eV": {"r²SCAN": 0.0}}, {"form": "B", "P": {"neighbours_A": {"Al": [2.5, 2.5, 2.51, 2.51, 2.63, 2.64, 2.64, 2.8], "Ni": [2.57, 2.58, 2.59, 3.16, 3.17, 3.17]}, "next_atom_beyond_those_A": 3.78, "Voronoi_volume_A3": 12.6, "from_the_nearest_Ni_site_A": 0.36}, "emptiest_Ni_site_before_it_was_emptied": {"neighbours_A": {"Al": [2.48, 2.48, 2.48, 2.48, 2.48, 2.48, 2.48, 2.48], "Ni": [2.86, 2.86, 2.86, 2.86, 2.86, 2.86]}, "next_atom_beyond_those_A": 4.05, "Voronoi_volume_A3": 11.7}, "nearest_atom_to_that_site_now_A": 2.1, "P_to_that_A": 4.6, "over_the_lowest_form_eV": {"r²SCAN": 0.01}}, {"form": "C", "P": {"neighbours_A": {"Ni": [2.25, 2.34, 2.34, 2.36, 2.38, 2.38], "Al": [2.59, 2.72, 2.72, 2.86]}, "next_atom_beyond_those_A": 3.01, "Voronoi_volume_A3": 12.0, "from_the_nearest_Ni_site_A": 2.25, "Bader_charge_e": -0.83}, "antisites": ["Al on Ni, 4.0 Å from the empty site", "P on Al, 2.5 Å from the empty site"], "element_of_the_empty_site": "Ni", "emptiest_Ni_site_before_it_was_emptied": {"neighbours_A": {"Al": [2.48, 2.48, 2.48, 2.48, 2.48, 2.48, 2.48, 2.48], "Ni": [2.86, 2.86, 2.86, 2.86, 2.86, 2.86]}, "next_atom_beyond_those_A": 4.05, "Voronoi_volume_A3": 11.7}, "nearest_atom_to_that_site_now_A": 0.13, "P_to_that_A": 2.71, "host_atoms_well_off_their_sites": 1, "over_the_lowest_form_eV": {"r²SCAN": 0.39}}, {"form": "D", "P": {"neighbours_A": {"Ni": [2.23, 2.29, 2.32, 2.32, 2.33, 2.34]}, "next_atom_beyond_those_A": 2.67, "Voronoi_volume_A3": 11.9, "from_the_nearest_Ni_site_A": 2.23, "Bader_charge_e": -0.77}, "antisites": ["Al on Ni, 2.9 Å from the empty site", "P on Al, 2.5 Å from the empty site"], "element_of_the_empty_site": "Ni", "emptiest_Ni_site_before_it_was_emptied": {"neighbours_A": {"Al": [2.48, 2.48, 2.48, 2.48, 2.48, 2.48, 2.48, 2.48], "Ni": [2.86, 2.86, 2.86, 2.86, 2.86, 2.86]}, "next_atom_beyond_those_A": 4.05, "Voronoi_volume_A3": 11.7}, "nearest_atom_to_that_site_now_A": 0.08, "P_to_that_A": 2.73, "host_atoms_well_off_their_sites": 1, "over_the_lowest_form_eV": {"r²SCAN": 0.63}}], "main_hops": [{"hop": 1, "between_forms": ["A", "A"], "atoms_that_move_A": [["P", 2.6]], "P_at_the_top": {"neighbours_A": {"Al": [2.26, 2.26, 2.26, 2.27]}, "next_atom_beyond_those_A": 3.27, "Voronoi_volume_A3": 15.8, "Bader_charge_e": -2.0}, "top_over_its_two_ends_eV": {"r²SCAN": [1.76, 1.76]}, "top_over_the_lowest_form_eV": {"r²SCAN": 1.76}}, {"hop": 2, "between_forms": ["C", "D"], "atoms_that_move_A": [["Ni", 2.77]], "Ni_at_the_top": {"neighbours_A": {"P": [2.04], "Al": [2.28, 2.32, 2.57, 2.66], "Ni": [2.66, 2.75, 2.78]}, "next_atom_beyond_those_A": 3.1, "Voronoi_volume_A3": 14.5}, "top_over_its_two_ends_eV": {"r²SCAN": [1.59, 1.36]}, "top_over_the_lowest_form_eV": {"r²SCAN": 1.99}}], "lowest_route_in_any_direction": {"hops_in_a_repeat": 9, "repeat_A": 2.86, "highest_hop": 2, "migration_barrier_eV": {"r²SCAN": 1.99, "PBEsol": 1.95, "RPBE": 1.82}}}], "at_the_boundary": [{"defect": "P in place of Ni, with one Ni vacancy", "searched": {"PET-MAD": {"starts": 91, "forms": 160, "paths": 599}, "r²SCAN": {"forms": 33, "paths": 17, "further_tops_looked_at": 5}}, "forms": [{"form": "A", "P": {"height_A": 0.0, "neighbours_A": {"Ni": [2.27, 2.28, 2.34, 2.72], "Al": [2.41, 2.41, 2.6]}, "next_atom_beyond_those_A": 3.3, "Voronoi_volume_A3": 15.3, "from_the_nearest_Ni_site_A": 1.76}, "emptiest_Ni_site_before_it_was_emptied": {"height_A": 1.18, "neighbours_A": {"Ni": [2.36, 2.74, 2.75, 2.86, 2.86], "Al": [2.41, 2.41, 2.44, 2.44, 2.59, 2.59]}, "next_atom_beyond_those_A": 3.1, "Voronoi_volume_A3": 12.6}, "nearest_atom_to_that_site_now_A": 1.76, "P_to_that_A": 1.76, "over_the_lowest_form_eV": {"r²SCAN": 0.0}}, {"form": "B", "P": {"height_A": 0.02, "neighbours_A": {"Ni": [2.12, 2.2, 2.21, 2.35, 2.56], "Al": [2.4, 2.43, 2.66]}, "next_atom_beyond_those_A": 3.32, "Voronoi_volume_A3": 11.6, "from_the_nearest_Ni_site_A": 1.89}, "emptiest_Ni_site_before_it_was_emptied": {"height_A": 2.97, "neighbours_A": {"Al": [2.41, 2.41, 2.44, 2.44, 2.5, 2.5, 2.53, 2.53], "Ni": [2.76, 2.86, 2.86, 2.87, 2.96, 3.06]}, "next_atom_beyond_those_A": 3.98, "Voronoi_volume_A3": 11.7}, "nearest_atom_to_that_site_now_A": 2.29, "P_to_that_A": 4.39, "host_atoms_well_off_their_sites": 1, "over_the_lowest_form_eV": {"r²SCAN": 0.08}}, {"form": "C", "P": {"height_A": 0.21, "neighbours_A": {"Ni": [2.18, 2.18, 2.41, 2.41], "Al": [2.28, 2.47, 2.71]}, "next_atom_beyond_those_A": 3.06, "Voronoi_volume_A3": 13.6, "from_the_nearest_Ni_site_A": 1.92}, "emptiest_Ni_site_before_it_was_emptied": {"height_A": 1.18, "neighbours_A": {"Ni": [2.36, 2.74, 2.75, 2.86, 2.86], "Al": [2.41, 2.41, 2.44, 2.44, 2.59, 2.59]}, "next_atom_beyond_those_A": 3.1, "Voronoi_volume_A3": 12.6}, "nearest_atom_to_that_site_now_A": 1.92, "P_to_that_A": 1.92, "over_the_lowest_form_eV": {"r²SCAN": 0.21}}, {"form": "D", "P": {"height_A": 0.11, "neighbours_A": {"Ni": [2.13, 2.18, 2.27, 2.29, 2.44], "Al": [2.33, 2.42, 2.78]}, "next_atom_beyond_those_A": 3.3, "Voronoi_volume_A3": 11.9, "from_the_nearest_Ni_site_A": 1.87}, "emptiest_Ni_site_before_it_was_emptied": {"height_A": 1.18, "neighbours_A": {"Ni": [2.36, 2.74, 2.75, 2.86, 2.86], "Al": [2.41, 2.41, 2.44, 2.44, 2.59, 2.59]}, "next_atom_beyond_those_A": 3.1, "Voronoi_volume_A3": 12.6}, "nearest_atom_to_that_site_now_A": 2.28, "P_to_that_A": 4.33, "over_the_lowest_form_eV": {"r²SCAN": 0.4}}, {"form": "E", "P": {"height_A": 0.0, "neighbours_A": {"Ni": [2.14, 2.2, 2.22, 2.33, 2.58], "Al": [2.4, 2.4, 2.68]}, "next_atom_beyond_those_A": 3.33, "Voronoi_volume_A3": 11.7, "from_the_nearest_Ni_site_A": 1.85}, "emptiest_Ni_site_before_it_was_emptied": {"height_A": 1.18, "neighbours_A": {"Ni": [2.36, 2.74, 2.75, 2.86, 2.86], "Al": [2.41, 2.41, 2.44, 2.44, 2.59, 2.59]}, "next_atom_beyond_those_A": 3.1, "Voronoi_volume_A3": 12.6}, "nearest_atom_to_that_site_now_A": 2.2, "P_to_that_A": 4.29, "host_atoms_well_off_their_sites": 1, "over_the_lowest_form_eV": {"r²SCAN": 0.44}}, {"form": "F", "P": {"height_A": 2.6, "neighbours_A": {"Ni": [2.17, 2.19, 2.28], "Al": [2.3, 2.42]}, "next_atom_beyond_those_A": 2.71, "Voronoi_volume_A3": 12.6, "from_the_nearest_Ni_site_A": 1.97}, "emptiest_Ni_site_before_it_was_emptied": {"height_A": 2.01, "neighbours_A": {"Al": [2.45, 2.45, 2.46, 2.46, 2.52, 2.52, 2.6, 2.6], "Ni": [2.75, 2.85, 2.86, 2.86, 2.96]}, "next_atom_beyond_those_A": 3.97, "Voronoi_volume_A3": 12.3}, "nearest_atom_to_that_site_now_A": 2.21, "P_to_that_A": 6.17, "host_atoms_well_off_their_sites": 1, "over_the_lowest_form_eV": {"r²SCAN": 1.57}}, {"form": "G", "P": {"height_A": 2.59, "neighbours_A": {"Ni": [2.18, 2.19, 2.26], "Al": [2.29, 2.41]}, "next_atom_beyond_those_A": 2.7, "Voronoi_volume_A3": 12.7, "from_the_nearest_Ni_site_A": 2.0}, "emptiest_Ni_site_before_it_was_emptied": {"height_A": 2.01, "neighbours_A": {"Al": [2.45, 2.45, 2.46, 2.46, 2.52, 2.52, 2.6, 2.6], "Ni": [2.75, 2.85, 2.86, 2.86, 2.96]}, "next_atom_beyond_those_A": 3.97, "Voronoi_volume_A3": 12.3}, "nearest_atom_to_that_site_now_A": 2.33, "P_to_that_A": 6.63, "host_atoms_well_off_their_sites": 1, "over_the_lowest_form_eV": {"r²SCAN": 1.7}}, {"form": "H", "P": {"height_A": 2.26, "neighbours_A": {"Ni": [2.27, 2.34, 2.43], "Al": [2.48, 2.53, 2.63, 2.69]}, "next_atom_beyond_those_A": 2.89, "Voronoi_volume_A3": 14.3, "from_the_nearest_Ni_site_A": 1.08}, "antisites": ["Al on Ni, 2.5 Å from the empty site"], "atoms_between_sites": ["Al", "P"], "element_of_the_empty_site": "Al", "emptiest_Ni_site_before_it_was_emptied": {"height_A": 2.01, "neighbours_A": {"Al": [2.45, 2.45, 2.46, 2.46, 2.52, 2.52, 2.6, 2.6], "Ni": [2.75, 2.85, 2.86, 2.86, 2.96]}, "next_atom_beyond_those_A": 3.97, "Voronoi_volume_A3": 12.3}, "nearest_atom_to_that_site_now_A": 0.39, "P_to_that_A": 3.43, "host_atoms_well_off_their_sites": 2, "over_the_lowest_form_eV": {"r²SCAN": 2.68}}, {"form": "I", "P": {"height_A": 2.12, "neighbours_A": {"Ni": [2.25, 2.27, 2.3, 2.34, 2.37, 2.5], "Al": [2.74, 2.76]}, "next_atom_beyond_those_A": 2.83, "Voronoi_volume_A3": 12.2, "from_the_nearest_Ni_site_A": 2.23}, "antisites": ["Al on Ni, 3.1 Å from the empty site", "P on Al, 2.5 Å from the empty site"], "atoms_between_sites": ["Ni"], "element_of_the_empty_site": "Ni", "emptiest_Ni_site_before_it_was_emptied": {"height_A": 0.0, "neighbours_A": {"Al": [2.55, 2.55, 2.55, 2.55, 2.56, 2.56, 2.56, 2.56], "Ni": [2.86, 2.86, 3.06, 3.06, 3.1, 3.1]}, "next_atom_beyond_those_A": 4.09, "Voronoi_volume_A3": 13.4}, "nearest_atom_to_that_site_now_A": 0.26, "P_to_that_A": 2.84, "host_atoms_well_off_their_sites": 2, "over_the_lowest_form_eV": {"r²SCAN": 2.85}}], "main_hops": [{"hop": 1, "between_forms": ["C", "D"], "atoms_that_move_A": [["P", 2.66]], "P_at_the_top": {"height_A": 0.61, "neighbours_A": {"Ni": [2.09, 2.34], "Al": [2.33]}, "next_atom_beyond_those_A": 2.6, "Voronoi_volume_A3": 14.8}, "top_over_its_two_ends_eV": {"r²SCAN": [0.85, 0.66]}, "top_over_the_lowest_form_eV": {"r²SCAN": 1.06}}, {"hop": 2, "between_forms": ["A", "E"], "atoms_that_move_A": [["Ni", 2.35]], "Ni_at_the_top": {"height_A": 0.64, "neighbours_A": {"Al": [2.24, 2.47, 2.49, 2.78], "Ni": [2.29, 2.66]}, "next_atom_beyond_those_A": 2.88, "Voronoi_volume_A3": 14.6}, "top_over_its_two_ends_eV": {"r²SCAN": [1.38, 0.95]}, "top_over_the_lowest_form_eV": {"r²SCAN": 1.38}}, {"hop": 3, "between_forms": ["F", "H"], "atoms_that_move_A": [["Ni", 2.8], ["Al", 2.38], ["P", 1.57]], "P_at_the_top": {"height_A": 2.26, "neighbours_A": {"Ni": [2.27, 2.27, 2.4], "Al": [2.41, 2.5, 2.58, 2.61]}, "next_atom_beyond_those_A": 2.99, "Voronoi_volume_A3": 13.3}, "top_over_its_two_ends_eV": {"r²SCAN": [2.03, 0.92]}, "top_over_the_lowest_form_eV": {"r²SCAN": 3.6}}, {"hop": 4, "between_forms": ["I", "G"], "atoms_that_move_A": [["Ni", 2.46], ["Al", 1.89]], "Ni_at_the_top": {"height_A": 0.08, "neighbours_A": {"Al": [2.16, 2.18, 2.21, 2.21, 2.4], "Ni": [2.62]}, "next_atom_beyond_those_A": 2.94, "Voronoi_volume_A3": 12.2}, "top_over_its_two_ends_eV": {"r²SCAN": [0.92, 2.07]}, "top_over_the_lowest_form_eV": {"r²SCAN": 3.77}}], "lowest_route_along_[001]": {"hops_in_a_repeat": 7, "repeat_A": {"[001]": 2.86, "[1-30]": 0.0}, "highest_hop": 2, "migration_barrier_eV": {"r²SCAN": 1.38, "PBEsol": 1.24, "RPBE": 1.14}}, "lowest_route_along_[1-30]": {"hops_in_a_repeat": 26, "repeat_A": {"[001]": 2.86, "[1-30]": 9.06}, "highest_hop": 4, "migration_barrier_eV": {"r²SCAN": 3.77, "PBEsol": 3.57, "RPBE": 3.31}}}], "result": {"in the perfect crystal": {"migration_barrier_eV": {"r²SCAN": 1.99, "PBEsol": 1.95, "RPBE": 1.82}}, "along [001]": {"migration_barrier_eV": {"r²SCAN": 1.38, "PBEsol": 1.24, "RPBE": 1.14}}, "along [1-30]": {"migration_barrier_eV": {"r²SCAN": 3.77, "PBEsol": 3.57, "RPBE": 3.31}}, "segregation_energy_eV_negative_if_bound": {"r²SCAN": -2.28, "PBEsol": -2.05, "RPBE": -1.9}, "easiest_top_over_the_lowest_state_in_the_perfect_crystal_eV": {"r²SCAN": -0.9, "PBEsol": -0.81, "RPBE": -0.76}, "easiest_direction_less_the_perfect_crystal_eV": {"r²SCAN": -0.6, "PBEsol": -0.72, "RPBE": -0.67}, "agreement": "The methods agree on the sign. In r²SCAN, PBEsol and RPBE the migration barrier is lower along the boundary. They span 0.12 eV, or 17% of the largest.", "with_the_segregation_energy_counted": {"about": "That difference plus the segregation energy is the change in the activation energy of the flux that this defect carries, while it's dilute and in equilibrium with the perfect crystal. A strongly bound one soon fills its sites, and then gains less. Another defect may carry more.", "easiest_direction_less_the_perfect_crystal_eV": {"r²SCAN": -2.88, "PBEsol": -2.76, "RPBE": -2.57}, "agreement": "The methods agree on the sign. In r²SCAN, PBEsol and RPBE that flux has a lower activation energy along the boundary. They span 0.31 eV, or 11% of the largest."}, "log10_rates": {"about": "The common logarithm of (kT/h) exp(−E/kT), per second, with that migration barrier as E. The prefactor is assumed, and entropies and correlation are left out, so it may be off by a few powers of ten. It's for a defect that is already there.", "at_100_C": {"easiest direction": {"r²SCAN": -5.7, "PBEsol": -3.9, "RPBE": -2.5, "spread": 3.2}, "perfect crystal": {"r²SCAN": -14.0, "PBEsol": -13.4, "RPBE": -11.7, "spread": 2.3}}, "at_400_C": {"easiest direction": {"r²SCAN": 2.8, "PBEsol": 3.9, "RPBE": 4.6, "spread": 1.8}, "perfect crystal": {"r²SCAN": -1.8, "PBEsol": -1.5, "RPBE": -0.5, "spread": 1.3}}}}, "structures": {"of": "P in place of Ni, with one Ni vacancy, at the boundary, relaxed in r²SCAN", "cell_A": [[8.5913, 0.0, 0.0], [0.0, 9.056, 0.0], [0.0, 0.0, 26.1439]], "boundary_at_z_A": 13.07, "symbols": "Al Al Al Al Al Al Al Al Al Al Al Al Al Al Al Ni Ni Ni Ni Ni Ni Ni Ni Ni Al Al Al Al Al Al Al Al Al Al Al Al Al Al Al Al Al Al Al Al Al Al Al Al Al Al Al Al Al Al Al Al Al Al Al Al Al Al Al Al Al Al Al Al Al Al Al Al Al Al Al Al Al Al Al Al Al Al Al Al Al Al Al Al Al Al Al Al Al Ni Ni Ni Ni Ni Ni Ni Ni Ni Ni Ni Ni Ni Ni Ni Ni Ni Ni Ni Ni Ni Ni Ni Ni Ni Ni Ni Ni Ni Ni Ni Ni Ni Ni Ni Ni Ni Ni Ni Ni Ni Ni Ni Ni Ni Ni Ni Ni Ni Ni Ni Ni Ni Ni Ni Ni Ni Ni Ni Ni Ni Ni Ni Ni Ni Ni Ni Ni Ni Ni Ni Ni Ni P", "lowest_form_A": [[1.43, 5.4, 0.0], [1.43, 2.71, 1.27], [1.43, 0.0, 1.85], [1.43, 0.0, 24.29], [1.43, 2.71, 24.87], [4.3, 5.4, 0.0], [4.3, 2.71, 1.27], [4.3, 0.0, 1.85], [4.3, 0.0, 24.29], [4.3, 2.71, 24.87], [7.16, 5.4, 0.0], [7.16, 2.71, 1.27], [7.16, 0.0, 1.85], [7.16, 0.0, 24.29], [7.16, 2.71, 24.87], [0.0, 1.01, 0.0], [0.0, 7.2, 1.18], [0.0, 7.2, 24.96], [2.86, 1.01, 0.0], [2.86, 7.2, 1.18], [2.86, 7.2, 24.96], [5.73, 1.01, 0.0], [5.73, 7.2, 1.18], [5.73, 7.2, 24.96], [1.43, 6.34, 2.92], [1.43, 3.62, 3.85], [1.43, 0.89, 4.72], [1.44, 7.26, 5.58], [1.43, 4.51, 6.54], [1.44, 1.79, 7.46], [1.45, 8.15, 8.31], [1.44, 5.42, 9.22], [1.4, 2.68, 10.25], [1.43, 9.09, 11.21], [1.45, 6.38, 11.8], [1.44, 3.62, 13.07], [1.45, 6.38, 14.35], [1.43, 9.09, 14.94], [1.4, 2.68, 15.9], [1.44, 5.42, 16.92], [1.45, 8.15, 17.84], [1.44, 1.79, 18.69], [1.43, 4.52, 19.6], [1.44, 7.26, 20.56], [1.43, 0.89, 21.42], [1.43, 3.62, 22.3], [1.43, 6.34, 23.23], [4.3, 6.34, 2.92], [4.3, 3.62, 3.85], [4.3, 0.89, 4.73], [4.3, 7.26, 5.58], [4.29, 4.51, 6.54], [4.29, 1.79, 7.46], [4.29, 8.16, 8.31], [4.29, 5.41, 9.22], [4.3, 2.73, 10.14], [4.28, 9.02, 11.15], [4.3, 6.35, 11.8], [4.33, 3.65, 13.07], [4.3, 6.35, 14.35], [4.28, 9.02, 14.99], [4.3, 2.73, 16.01], [4.29, 5.41, 16.92], [4.29, 8.16, 17.83], [4.29, 1.79, 18.68], [4.29, 4.51, 19.6], [4.3, 7.26, 20.56], [4.3, 0.89, 21.42], [4.3, 3.62, 22.3], [4.3, 6.34, 23.23], [7.16, 6.34, 2.92], [7.16, 3.62, 3.85], [7.16, 0.89, 4.73], [7.16, 7.26, 5.59], [7.17, 4.51, 6.54], [7.16, 1.79, 7.46], [7.16, 8.15, 8.3], [7.17, 5.42, 9.21], [7.2, 2.69, 10.18], [7.15, 9.0, 11.0], [7.14, 6.37, 11.79], [7.2, 3.7, 13.07], [7.14, 6.37, 14.36], [7.15, 9.01, 15.14], [7.2, 2.69, 15.96], [7.17, 5.42, 16.93], [7.16, 8.15, 17.85], [7.16, 1.79, 18.68], [7.17, 4.52, 19.6], [7.16, 7.26, 20.56], [7.16, 0.89, 21.42], [7.16, 3.62, 22.3], [7.16, 6.34, 23.23], [-0.0, 4.57, 2.0], [-0.0, 1.76, 2.96], [0.0, 8.17, 3.75], [0.0, 5.43, 4.73], [0.0, 2.7, 5.67], [0.01, -0.0, 6.52], [0.01, 6.34, 7.39], [0.02, 3.58, 8.38], [0.03, 0.87, 9.26], [0.03, 7.28, 10.09], [0.0, 4.52, 11.06], [-0.05, 8.08, 13.07], [0.0, 4.52, 15.08], [0.03, 7.28, 16.06], [0.03, 0.87, 16.89], [0.02, 3.58, 17.76], [0.01, 6.35, 18.76], [0.01, 0.0, 19.62], [0.0, 2.7, 20.48], [0.0, 5.43, 21.41], [0.0, 8.17, 22.4], [-0.0, 1.77, 23.18], [-0.0, 4.57, 24.14], [2.86, 4.57, 2.01], [2.86, 1.77, 2.96], [2.87, 8.17, 3.73], [2.86, 5.43, 4.73], [2.86, 2.7, 5.66], [2.87, -0.0, 6.51], [2.87, 6.34, 7.39], [2.84, 3.59, 8.36], [2.85, 0.9, 9.32], [2.87, 7.27, 10.08], [2.84, 4.47, 11.08], [2.94, 1.84, 11.9], [2.84, 8.12, 13.07], [2.94, 1.84, 14.25], [2.85, 4.47, 15.07], [2.87, 7.27, 16.07], [2.85, 0.9, 16.83], [2.84, 3.6, 17.78], [2.87, 6.34, 18.76], [2.87, -0.0, 19.64], [2.86, 2.7, 20.48], [2.86, 5.43, 21.42], [2.87, 8.17, 22.41], [2.86, 1.77, 23.18], [2.86, 4.57, 24.14], [5.73, 4.57, 2.0], [5.73, 1.77, 2.96], [5.73, 8.17, 3.74], [5.73, 5.43, 4.73], [5.73, 2.7, 5.67], [5.72, -0.0, 6.52], [5.72, 6.34, 7.39], [5.74, 3.6, 8.35], [5.72, 0.9, 9.29], [5.7, 7.25, 10.06], [5.77, 4.46, 11.08], [5.7, 1.8, 11.87], [5.74, 8.11, 13.07], [5.7, 1.8, 14.28], [5.77, 4.46, 15.07], [5.71, 7.25, 16.09], [5.72, 0.9, 16.85], [5.74, 3.6, 17.8], [5.72, 6.34, 18.75], [5.72, -0.0, 19.63], [5.73, 2.7, 20.48], [5.73, 5.44, 21.41], [5.73, 8.17, 22.41], [5.73, 1.77, 23.18], [5.73, 4.57, 24.14], [-1.08, 1.12, 13.07]], "top_of_the_easiest_route_A": [[1.43, 5.4, 0.0], [1.43, 2.71, 1.27], [1.43, 0.0, 1.85], [1.43, 0.0, 24.29], [1.43, 2.71, 24.87], [4.3, 5.4, 0.0], [4.3, 2.71, 1.27], [4.3, 0.0, 1.85], [4.3, 0.0, 24.29], [4.3, 2.71, 24.87], [7.16, 5.4, 0.0], [7.16, 2.71, 1.27], [7.16, 0.0, 1.85], [7.16, 0.0, 24.29], [7.16, 2.71, 24.87], [0.0, 1.01, 0.0], [0.0, 7.2, 1.18], [0.0, 7.2, 24.96], [2.86, 1.01, 0.0], [2.86, 7.2, 1.18], [2.86, 7.2, 24.96], [5.73, 1.01, 0.0], [5.73, 7.2, 1.18], [5.73, 7.2, 24.96], [1.44, 6.35, 2.92], [1.45, 3.64, 3.85], [1.45, 0.91, 4.73], [1.46, 7.28, 5.59], [1.46, 4.55, 6.54], [1.47, 1.82, 7.47], [1.49, 8.19, 8.32], [1.48, 5.47, 9.22], [1.44, 2.73, 10.23], [1.49, 9.17, 11.28], [1.48, 6.4, 11.81], [1.44, 3.72, 13.04], [1.4, 6.32, 14.37], [1.34, 8.86, 15.19], [1.37, 2.59, 15.82], [1.41, 5.38, 16.95], [1.41, 8.1, 17.88], [1.42, 1.74, 18.69], [1.42, 4.47, 19.6], [1.41, 7.23, 20.57], [1.41, 0.88, 21.43], [1.42, 3.6, 22.3], [1.42, 6.33, 23.23], [4.3, 6.35, 2.92], [4.31, 3.64, 3.85], [4.32, 0.91, 4.73], [4.32, 7.28, 5.59], [4.32, 4.55, 6.54], [4.33, 1.82, 7.47], [4.32, 8.2, 8.33], [4.33, 5.46, 9.22], [4.39, 2.78, 10.09], [4.33, 9.06, 11.21], [4.33, 6.38, 11.81], [4.33, 3.65, 13.09], [4.27, 6.33, 14.36], [4.17, 9.1, 14.89], [4.22, 2.66, 15.9], [4.27, 5.36, 16.94], [4.27, 8.14, 17.86], [4.26, 1.75, 18.68], [4.26, 4.47, 19.6], [4.28, 7.23, 20.58], [4.28, 0.88, 21.44], [4.28, 3.61, 22.3], [4.29, 6.32, 23.23], [7.17, 6.35, 2.92], [7.18, 3.64, 3.85], [7.18, 0.91, 4.74], [7.18, 7.28, 5.59], [7.2, 4.55, 6.54], [7.2, 1.82, 7.47], [7.19, 8.18, 8.32], [7.2, 5.48, 9.22], [7.25, 2.73, 10.18], [7.2, 9.06, 11.05], [7.18, 6.42, 11.8], [7.2, 3.76, 13.06], [7.1, 6.34, 14.37], [7.11, 8.97, 15.14], [7.17, 2.66, 16.0], [7.1, 5.37, 16.95], [7.1, 8.12, 17.87], [7.11, 1.76, 18.7], [7.14, 4.47, 19.6], [7.13, 7.23, 20.57], [7.14, 0.88, 21.43], [7.15, 3.61, 22.3], [7.15, 6.32, 23.23], [0.01, 4.58, 2.0], [0.01, 1.77, 2.96], [0.01, 8.18, 3.75], [0.02, 5.46, 4.73], [0.03, 2.72, 5.67], [0.04, 0.03, 6.54], [0.04, 6.38, 7.4], [0.05, 3.63, 8.38], [0.08, 0.9, 9.28], [0.07, 7.33, 10.11], [0.03, 4.58, 11.05], [-0.01, 8.11, 13.1], [-0.04, 4.5, 15.12], [-0.07, 7.18, 16.14], [-0.04, 0.82, 16.96], [0.0, 3.53, 17.76], [-0.03, 6.3, 18.77], [-0.03, -0.03, 19.65], [-0.02, 2.67, 20.48], [-0.02, 5.41, 21.4], [-0.02, 8.16, 22.4], [-0.01, 1.76, 23.19], [-0.01, 4.57, 24.14], [2.87, 4.58, 2.0], [2.87, 1.78, 2.96], [2.88, 8.18, 3.74], [2.88, 5.45, 4.73], [2.89, 2.72, 5.67], [2.9, 0.02, 6.52], [2.9, 6.38, 7.39], [2.88, 3.64, 8.36], [2.9, 0.93, 9.33], [2.9, 7.33, 10.11], [2.9, 4.51, 11.05], [3.07, 1.97, 11.82], [2.82, 8.02, 13.1], [1.92, 1.4, 13.71], [2.82, 4.48, 15.12], [2.88, 7.23, 16.1], [2.84, 0.84, 16.85], [2.81, 3.51, 17.72], [2.85, 6.31, 18.78], [2.85, -0.04, 19.67], [2.84, 2.67, 20.48], [2.85, 5.41, 21.41], [2.85, 8.16, 22.41], [2.86, 1.76, 23.19], [2.86, 4.57, 24.14], [5.74, 4.58, 2.0], [5.74, 1.78, 2.97], [5.74, 8.18, 3.74], [5.75, 5.46, 4.73], [5.76, 2.72, 5.67], [5.75, 0.02, 6.53], [5.75, 6.38, 7.4], [5.79, 3.66, 8.33], [5.77, 0.93, 9.31], [5.74, 7.31, 10.09], [5.81, 4.52, 11.07], [5.78, 1.86, 11.87], [5.74, 8.12, 13.11], [5.8, 1.79, 14.27], [5.71, 4.41, 15.06], [5.66, 7.23, 16.09], [5.65, 0.88, 16.81], [5.69, 3.56, 17.8], [5.69, 6.3, 18.78], [5.69, -0.03, 19.66], [5.7, 2.67, 20.48], [5.71, 5.4, 21.42], [5.72, 8.16, 22.42], [5.72, 1.76, 23.19], [5.72, 4.57, 24.14], [-0.93, 1.18, 13.12]]}, "notes_on_the_results": {"doubts": ["For P in place of Ni, with one Ni vacancy, at the boundary: its route along [1-30] passes a form with an atom on another element's site, and such routes weren't sought systematically.", "For P in place of Ni, with one Ni vacancy, in the perfect crystal: its route in any direction passes a form with an atom on another element's site, and such routes weren't sought systematically."]}, "run_times": ["search for forms and paths on the learned potential PET-MAD, 2 runs (167 atoms): 44 to 8,154 s each on 16 vCPUs (AMD EPYC, AMD EPYC 9755).", "r²SCAN relaxations of forms, paths and saddles in the DFT code, 36 runs (127 to 167 atoms): 178 to 5,948 s each on 8 vCPUs (AMD EPYC, AMD EPYC 9755, Intel Xeon, Intel Xeon 6975P-C, Intel Xeon Platinum 8488C).", "search for forms and paths on the learned potential PET-MAD, 13 runs (127 to 167 atoms): 3 to 1,282 s each on 8 vCPUs (AMD EPYC, AMD EPYC 9755, Intel Xeon).", "r²SCAN relaxations of forms, paths and saddles in the DFT code, 21 runs (167 atoms): 10 to 48 s each on one H100.", "force constants on the learned potential PET-MAD, from which DFT's optimiser starts, 18 runs (167 atoms): 51 to 91 s each on 8 vCPUs (AMD EPYC 9755).", "r²SCAN single point, with a search for lower electronic states, in the DFT code, 19 runs (127 to 167 atoms): 32 to 53 s each on one H100.", "PBEsol stresses of the perfect crystal, for its lattice, in the DFT code (2 atoms): 5 s on 16 vCPUs (AMD EPYC).", "PBEsol single point, with a search for lower electronic states, in the DFT code, 6 runs (127 to 167 atoms): 17 to 25 s each on one H100.", "RPBE stresses of the perfect crystal, for its lattice, in the DFT code (2 atoms): 7 s on 16 vCPUs (AMD EPYC).", "RPBE single point, with a search for lower electronic states, in the DFT code, 7 runs (127 to 167 atoms): 17 to 27 s each on one H100.", "r²SCAN single point, with a search for lower electronic states, in the DFT code, 2 runs (128 to 168 atoms): 32 to 44 s each on one H200.", "PBEsol single point, with a search for lower electronic states, in the DFT code, 2 runs (128 to 168 atoms): 24 to 25 s each on one H200.", "RPBE single point, with a search for lower electronic states, in the DFT code (168 atoms): 22 s on one H200."]}